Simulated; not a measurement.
{"formula": "Au2P7", "space_group": "C2/m", "property": "orbital make-up of the electronic states", "method": {"name": "r²SCAN, with Löwdin's projections of the states", "program": "our DFT code", "known_error": "In our tests on 61 crystals, our DFT code and VASP agreed within 0.05 eV on a centre and 1 point on a share nine times in ten, but another choice of orbitals often changes a share by 10 to 60% of itself, and typically moves a centre by 0.1 eV, or by 0.3 for an early metal's d and 0.7 for a metal's p."}, "notes": ["Our DFT code projects the states on free atoms' orbitals, made orthogonal by Löwdin's method, and our own script averages over energy, so counts and shares are approximate.", "A shell's centre is the mean energy of the middle 80% of its filled states, over all its element's atoms, and its marks are the means around their 10% and 90% points. Its count includes its share of the bonds, so a formally empty shell has one too.", "Energies are from the valence-band top, and states are counted down to −12 eV, or −17 for P 3p. A shell may have gaps between its marks, so its centre is a mean and needn't be a level. Weight in a distant band can pull a mark far out, and the centre too.", "The shares of the highest filled and the lowest empty state are means over any states that are degenerate with them. Those within 0.3 eV can differ, since a flatter band nearby can outweigh that state.", "The rest of the states lies in shells that aren't named, such as most elements' outer s, or in no orbital, as between the atoms. At the lowest empty state it is so large that the named shells are a poor description. Most metals' empty p shells aren't projected on, so their neighbours' counts and shares take in part of that weight.", "These states are calculated without spin–orbit coupling, which would split Au 5d."], "values": {"filled_shells": {"Au 5d": {"electrons_per_atom": 9.6, "centre_eV": -4.75, "lower_mark_eV": -6.6, "upper_mark_eV": -2.6}, "P 3p": {"electrons_per_atom": 3.4, "centre_eV": -5.16, "lower_mark_eV": -10.7, "upper_mark_eV": -1.5}}, "shares_within_0.3_eV_of_the_valence_band_top_percent": {"P 3p": 58, "Au 5d": 19, "the rest": 23}, "shares_within_0.3_eV_of_the_conduction_band_bottom_percent": {"P 3p": 63, "Au 5d": 4, "the rest": 33}, "shares_of_the_highest_filled_state_percent": {"P 3p": 54, "Au 5d": 20, "the rest": 26}, "shares_of_the_lowest_empty_state_percent": {"P 3p": 46, "Au 5d": 3, "the rest": 51}}, "structure": {"cell": {"a": 13.214, "b": 7.509, "c": 15.033, "beta": 108.65}, "sites": [["Au", "4i", 0.0593, 0, 0.3012], ["Au", "4i", 0.155, 0, 0.9736], ["Au", "4i", 0.2713, 0, 0.5715], ["Au", "4i", 0.4184, 0, 0.2063], ["P", "4i", 0.116, 0, 0.8025], ["P", "4i", 0.2372, 0, 0.3999], ["P", "4i", 0.3518, 0, 0.0393], ["P", "4i", 0.4662, 0, 0.6344], ["P", "8j", 0.0127, 0.2565, 0.5758], ["P", "8j", 0.0901, 0.273, 0.0218], ["P", "8j", 0.1263, 0.3479, 0.1725], ["P", "8j", 0.1892, 0.247, 0.6258], ["P", "8j", 0.2042, 0.2344, 0.7789]], "relaxed_in": "r²SCAN", "starting_structure": "a guess, made by putting other elements into another crystal's structure, and relaxing or resizing it with learned potentials"}, "ground_state": {"method": "r²SCAN", "program": "our DFT code", "energy_above_hull_meV_per_atom": 18, "magnetic_order": "none"}, "notes_on_the_results": {"notes": ["The remaining notes are on the crystal's structure and ground state.", "At its size, the gap in r²SCAN is typically 20 to 40% too narrow, by our tests, and can be under half the real one."]}, "run_times": {"this_property": ["Our DFT code, r²SCAN single point with density of states (36 atoms, 5×5×5 k-mesh, 9×9×9 k-mesh for the density of states): 3.7 min on 16 vCPUs (AMD EPYC)."]}}